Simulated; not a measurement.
{"material": "Cm ScAl₃N₄(010) [wurtzite (11-20)] on I-42d CuAlS₂(101)", "family": "junctions of semiconductors and insulators", "design": {"substrate": "CuAlS2", "film": "ScAl3N4", "fit": 1}, "method": "One abrupt interface between two stoichiometric slabs in vacuum, at 0 K, with the film strained to the substrate. Indices are on the axes of each space group's standard setting. Each crystal was relaxed beforehand in r²SCAN+rVV10 in VASP. The learned potential PET-MAD ranked its faces and endings, and with D3 chose the arrangement, and but for magnetic metals and some other magnets set the film's thinning and inner displacements and each slab's far face, which DFT holds as they are. r²SCAN+rVV10 in our DFT code (PAW, 480 eV, dipole correction) relaxed up to 6 Å on each side of the interface, and the same atoms of each slab alone, for up to three pairs of endings. The values are those of the pair with the highest work of separation less the cost of its two cuts, which is the potential's less what the bare slabs gain in DFT. Band edges are those of the unstrained bulk crystals in HSE06, plus any spin–orbit shift from r²SCAN in VASP, lined up by the atoms' potentials in each slab's middle, and followed to the interface along any field there.", "check_against_measurements": {"summary": "The valence offsets were compared with published measurements on 103 pairs, whatever face was measured, and the conduction offsets on 40, many of them derived from measured gaps. They were 0.91 and 0.93 eV off (root mean square). Half of the valence offsets were within 0.38 eV, but 19 missed by over 1 eV, and the worst by 3.9 eV. Sorted afterwards, those with a face that is said to be made neutral by a partly filled plane, or with a warning of a field, did no better than predicting no change, and those with a gap of over 6 eV were about 1.2 eV off. The work and the dipole are unchecked. About a fifth of the library was added after this comparison: most of its magnets, ordered alloys and semimetals, every crystal of over 24 atoms, and those with Pr, Nd or a noble gas.", "properties": {"valence offset": {"bar": "missed, with a mean error in a change of 0.92 eV, against a bar of 0.35 and 1.76 for predicting no change", "least_change_taken_as_resolved": "0.95 eV"}, "conduction offset": {"bar": "missed, with a mean error in a change of 0.70 eV, against a bar of 0.35 and 1.42 for predicting no change", "least_change_taken_as_resolved": "0.95 eV"}}}, "known_limit": "Our DFT code often warns that a k-mesh, which is shifted off Γ, lacks the crystal's symmetry. For 107 bulk crystals with that warning, the HSE06 gaps were within 0.1 eV of VASP's. Its effect on the slabs is untested.", "warnings": ["ScAl₃N₄ is a small ordered cell, which stands for a crystal whose mixed atoms are usually disordered. Its gap and band edges may differ from a random one's by a few tenths of an eV.", "Nothing tests how far the two crystals would react in time, or whether this interface could be grown. Other faces, endings or oxygen contents can give very different values."], "caution": "Some of these results are doubtful; see the notes after them.", "substrate": {"formula": "CuAlS2", "space_group": "I-42d", "lattice_lengths_A": [5.277, 5.277, 10.446], "face": "(101)", "cells_in_the_ending": 1, "outer_planes_before_relaxing": "S, Al at 0.6 Å, S at 1.1 Å, Al at 1.7 Å", "on_the_relaxed_bare_face": "each element's outermost atom lies at a depth of 0.0 Å for S, 1.2 Å for Al and 2.8 Å for Cu", "hse06_gap_eV": 3.14, "r2scan_rvv10_gap_without_spin_orbit_coupling_eV": 2.24, "spin_orbit_coupling_included": true, "bare_ionisation_energy_eV": 6.51, "bare_electron_affinity_eV": 3.37}, "film": {"formula": "ScAl3N4", "space_group": "Cm", "lattice_lengths_A": [11.554, 3.202, 5.592], "face": "(010)", "cells_in_the_ending": 1, "outer_planes_before_relaxing": "ScAl₃N₄, ScAl₃N₄ at 1.6 Å", "on_the_relaxed_bare_face": "each element's outermost atom lies at a depth of 0.0 Å for Sc, 0.1 Å for N and 0.5 Å for Al", "note": "The lattice lengths are the unstrained crystal's, and the bare levels the strained film's.", "hse06_gap_eV": 5.04, "r2scan_rvv10_gap_without_spin_orbit_coupling_eV": 4.23, "spin_orbit_coupling_included": false, "bare_ionisation_energy_eV": 6.14, "bare_electron_affinity_eV": 1.1}, "fit": "2 cells of ScAl₃N₄(010) on 4 of CuAlS₂(101), with [101] along [010], in 123.5 Å² and 320 atoms; the film is strained by +4.7% and +4.4% in the plane and −2.4% along its normal", "values": {"valence_offset_eV": -0.76, "conduction_offset_eV": 1.14, "work_of_separation_J_per_m2": 1.28, "shortest_distance_across_A": 1.83, "interface_dipole_eV": -1.14, "alignment": "straddling (type I), with the lower conduction edge in CuAlS₂ and the higher valence edge in CuAlS₂"}, "standard_errors": {}, "definitions": {"valence_offset_eV": "The film's valence edge less the substrate's.", "conduction_offset_eV": "The film's conduction edge less the substrate's.", "work_of_separation_J_per_m2": "The energy to part the interface into two relaxed slabs, with the film still strained.", "shortest_distance_across_A": "The shortest distance between an atom of the substrate and one of the film.", "interface_dipole_eV": "How far joining raises the film's levels against the substrate's, from where a common vacuum level puts them."}, "search": ["the learned potential PET-MAD, with D3's dispersion, relaxed 64 placings of 2 pairs of endings, and has a work of separation of 1.29 J/m² for this one", "CuAlS₂ ends, before relaxing and in one cell of its face, in S, Al at 0.6 Å, S at 1.1 Å, Al at 1.7 Å", "ScAl₃N₄ ends, before relaxing and in one cell of its face, in ScAl₃N₄, ScAl₃N₄ at 1.6 Å", "ScAl₃N₄'s indices are on its ordered cell's axes, and its (010) is the (11-20) face of its parent wurtzite"], "other_endings": ["in the same DFT with CuAlS₂ ending in Cu, S at 0.6 Å, Cu at 1.2 Å, S at 1.8 Å, which ranks 0.22 J/m² behind: valence offset −1.03 eV, conduction offset +0.87 eV, dipole −1.14 eV and work of separation 1.06 J/m², with a bare ionisation energy of 6.24 eV for CuAlS₂ and N–Cu nearest across (its joined cell's furthest atom, of Cu, moved 1.63 Å; less sure, for a rearranged joined cell)"], "bonding": "shortest distance across 1.83 Å (N–Al, the film's atom first); contacts within 1.17 times their covalent radii and 0.7 Å of both atoms' shortest: N–Al 3.2 per nm² at 1.83–1.91 Å, Al–S 3.2 per nm² at 2.45–2.58 Å, Sc–S 4.9 per nm² at 2.66–3.16 Å", "structure": {"cell_A": [[-10.554, 0.0, 0.0], [0.0, -11.704, 0.0], [0.0, 0.0, 50.4]], "symbols": "Cu S Cu S Al S Al S Cu S Cu S Al S Al S Cu S Cu S Al S Al S Cu S Cu S Al S Al S Cu S Cu S Al S Al S Cu S Cu S Al S Al S Cu S Cu S Al S Al S Cu S Cu S Al S Al S Cu S Cu S Al S Al S Cu S Cu S Al S Al S Cu S Cu S Al S Al S Cu S Cu S Al S Al S Cu S Cu S Al S Al S Cu S Cu S Al S Al S Cu S Cu S Al S Al S Cu S Cu S Al S Al S Sc Al Al Al N N N N Sc Al Al Al N N N N Sc Al Al Al N N N N Sc Al Al Al N N N N Sc Al Al Al N N N N Sc Al Al Al N N N N Sc Al Al Al N N N N Sc Al Al Al N N N N Sc Al Al Al N N N N Sc Al Al Al N N N N Sc Al Al Al N N N N Sc Al Al Al N N N N Sc Al Al Al N N N N Sc Al Al Al N N N N Sc Al Al Al N N N N Sc Al Al Al N N N N Sc Al Al Al N N N N Sc Al Al Al N N N N Sc Al Al Al N N N N Sc Al Al Al N N N N Sc Al Al Al N N N N Sc Al Al Al N N N N Sc Al Al Al N N N N Sc Al Al Al N N N N", "substrate_atoms": 128, "positions_from_the_learned_potential_A": [[-2.74, -3.17, 7.51], [-4.29, -1.87, 6.9], [-2.96, -0.6, 8.14], [-6.49, -4.33, 8.44], [-5.19, -2.46, 8.84], [-1.25, -0.74, 9.55], [-2.65, -4.79, 10.14], [-3.97, -3.05, 10.69], [-2.64, -1.28, 11.3], [-6.63, -5.38, 11.89], [-5.28, -3.62, 12.48], [-1.32, -1.84, 13.1], [-5.28, -0.1, 13.66], [-3.92, -4.19, 14.25], [-2.64, -2.43, 14.84], [-3.96, -0.68, 15.39], [-5.28, -4.76, 16.01], [-1.35, -3.0, 16.6], [-5.28, -1.24, 17.19], [-3.96, -5.31, 17.81], [-2.64, -3.57, 18.37], [-3.92, -1.81, 18.96], [-2.64, -0.02, 19.53], [-6.67, -4.22, 20.18], [-5.54, -2.31, 20.38], [-1.27, -0.59, 21.21], [-2.6, -4.75, 22.13], [-3.79, -3.0, 23.08], [-2.64, -1.05, 22.94], [-6.63, -5.48, 23.84], [-7.03, -3.34, 24.63], [-1.19, -1.28, 24.63], [-0.1, -9.02, 7.51], [-1.65, -7.72, 6.9], [-0.33, -6.45, 8.14], [-3.85, -10.18, 8.44], [-2.55, -8.32, 8.84], [-9.17, -6.59, 9.55], [-0.01, -10.64, 10.14], [-1.33, -8.9, 10.69], [-0.0, -7.13, 11.3], [-3.99, -11.23, 11.89], [-2.64, -9.47, 12.48], [-9.24, -7.69, 13.1], [-2.64, -5.95, 13.66], [-1.28, -10.04, 14.25], [0.0, -8.28, 14.84], [-1.32, -6.54, 15.39], [-2.64, -10.61, 16.01], [-9.27, -8.85, 16.6], [-2.64, -7.09, 17.19], [-1.32, -11.17, 17.81], [0.0, -9.42, 18.37], [-1.28, -7.66, 18.96], [-0.02, -5.9, 19.54], [-3.91, -9.94, 20.05], [-2.6, -8.19, 20.78], [-9.3, -6.4, 21.31], [-0.04, -10.46, 21.83], [-1.31, -8.74, 22.6], [-10.47, -7.06, 23.12], [-3.83, -11.0, 23.31], [-2.54, -9.49, 24.39], [-9.01, -7.69, 24.67], [-8.01, -3.17, 7.51], [-9.57, -1.87, 6.9], [-8.24, -0.6, 8.14], [-1.21, -4.33, 8.44], [-10.47, -2.46, 8.84], [-6.53, -0.74, 9.55], [-7.92, -4.79, 10.14], [-9.25, -3.05, 10.69], [-7.92, -1.28, 11.3], [-1.35, -5.38, 11.89], [-0.0, -3.62, 12.48], [-6.6, -1.84, 13.1], [-0.0, -0.1, 13.66], [-9.2, -4.19, 14.25], [-7.92, -2.43, 14.84], [-9.24, -0.68, 15.39], [-0.0, -4.76, 16.01], [-6.63, -3.0, 16.6], [-0.0, -1.24, 17.19], [-9.24, -5.31, 17.81], [-7.92, -3.57, 18.37], [-9.2, -1.81, 18.96], [-7.95, -0.01, 19.53], [-1.42, -4.24, 20.19], [-0.32, -2.34, 20.26], [-6.69, -0.64, 21.28], [-7.9, -4.78, 22.06], [-8.95, -3.07, 23.38], [-8.0, -1.02, 23.13], [-1.32, -5.48, 23.97], [-2.24, -3.32, 24.68], [-6.41, -1.17, 24.68], [-5.37, -9.02, 7.51], [-6.93, -7.72, 6.9], [-5.6, -6.45, 8.14], [-9.12, -10.18, 8.44], [-7.83, -8.32, 8.84], [-3.89, -6.59, 9.55], [-5.29, -10.64, 10.14], [-6.61, -8.9, 10.69], [-5.28, -7.13, 11.3], [-9.27, -11.23, 11.89], [-7.92, -9.47, 12.48], [-3.96, -7.69, 13.1], [-7.92, -5.95, 13.66], [-6.56, -10.04, 14.25], [-5.28, -8.28, 14.84], [-6.6, -6.54, 15.39], [-7.92, -10.61, 16.01], [-3.99, -8.85, 16.6], [-7.92, -7.09, 17.19], [-6.6, -11.17, 17.81], [-5.28, -9.42, 18.37], [-6.56, -7.66, 18.96], [-5.26, -5.91, 19.58], [-9.22, -9.94, 20.08], [-7.95, -8.15, 20.74], [-3.97, -6.43, 21.37], [-5.34, -10.56, 21.7], [-6.54, -8.79, 22.41], [-5.25, -7.1, 23.1], [-9.12, -10.87, 23.54], [-7.54, -9.38, 24.34], [-4.22, -8.06, 24.85], [-4.9, -0.98, 43.5], [-2.44, -2.73, 42.93], [-10.32, -1.26, 43.03], [-7.66, -2.68, 42.99], [-4.23, -2.85, 43.17], [-1.58, -1.13, 43.11], [-9.42, -2.79, 43.37], [-6.83, -1.08, 43.11], [-10.17, -9.83, 41.9], [-7.58, -0.04, 41.76], [-4.92, -9.77, 41.8], [-2.3, -11.7, 41.76], [-9.54, -0.14, 41.76], [-6.96, -9.81, 41.76], [-4.21, -11.55, 41.89], [-1.75, -9.82, 41.73], [-4.93, -1.01, 40.28], [-2.38, -2.99, 40.14], [-10.21, -1.07, 40.18], [-7.58, -2.94, 40.15], [-4.32, -3.05, 40.17], [-1.71, -1.05, 40.17], [-9.51, -2.85, 40.24], [-7.05, -1.03, 40.16], [-10.22, -9.82, 38.64], [-7.66, -0.08, 38.64], [-4.95, -9.84, 38.64], [-2.32, -0.04, 38.64], [-9.6, -0.15, 38.64], [-6.99, -9.85, 38.64], [-4.24, -11.62, 38.64], [-1.79, -9.83, 38.64], [-4.94, -1.04, 37.08], [-2.38, -3.01, 37.08], [-10.23, -1.06, 37.08], [-7.59, -2.97, 37.08], [-4.32, -3.08, 37.08], [-1.71, -1.07, 37.08], [-9.52, -2.84, 37.08], [-7.07, -1.05, 37.08], [-10.22, -9.82, 35.52], [-7.66, -0.08, 35.52], [-4.95, -9.84, 35.52], [-2.32, -0.04, 35.51], [-9.6, -0.15, 35.51], [-6.99, -9.85, 35.52], [-4.24, -11.62, 35.52], [-1.79, -9.83, 35.52], [-4.94, -1.04, 33.95], [-2.38, -3.01, 33.95], [-10.23, -1.06, 33.95], [-7.59, -2.97, 33.95], [-4.32, -3.08, 33.95], [-1.71, -1.07, 33.95], [-9.52, -2.84, 33.95], [-7.07, -1.05, 33.95], [-10.22, -9.82, 32.39], [-7.66, -0.08, 32.39], [-4.95, -9.84, 32.39], [-2.32, -0.04, 32.39], [-9.6, -0.15, 32.39], [-6.99, -9.85, 32.39], [-4.24, -11.62, 32.39], [-1.79, -9.83, 32.39], [-4.94, -1.03, 30.82], [-2.36, -2.99, 30.87], [-10.24, -1.08, 30.87], [-7.61, -2.95, 30.86], [-4.3, -3.06, 30.87], [-1.72, -1.06, 30.86], [-9.53, -2.87, 30.78], [-7.06, -1.05, 30.87], [-10.16, -9.8, 29.15], [-7.67, -0.04, 29.37], [-4.93, -9.8, 29.3], [-2.31, -11.67, 29.34], [-9.59, -0.11, 29.41], [-7.0, -9.79, 29.22], [-4.22, -11.57, 29.3], [-1.75, -9.77, 29.23], [-4.91, -0.93, 27.65], [-2.34, -2.86, 27.85], [-10.2, -0.93, 27.81], [-7.61, -2.81, 27.81], [-4.27, -2.93, 27.85], [-1.67, -0.99, 27.82], [-9.49, -2.67, 27.58], [-7.02, -0.98, 27.84], [-10.16, -9.72, 25.95], [-7.69, -11.63, 26.45], [-4.97, -9.86, 26.31], [-2.32, -11.63, 26.37], [-9.48, -11.44, 26.6], [-6.91, -9.84, 26.08], [-4.12, -11.45, 26.27], [-1.74, -9.81, 26.05], [-4.9, -6.84, 43.5], [-2.44, -8.58, 42.93], [-10.32, -7.11, 43.03], [-7.66, -8.53, 42.99], [-4.23, -8.7, 43.17], [-1.58, -6.98, 43.11], [-9.42, -8.64, 43.37], [-6.83, -6.93, 43.11], [-10.17, -3.98, 41.9], [-7.58, -5.89, 41.76], [-4.92, -3.92, 41.8], [-2.3, -5.84, 41.76], [-9.54, -5.99, 41.76], [-6.96, -3.96, 41.76], [-4.21, -5.7, 41.89], [-1.75, -3.97, 41.73], [-4.93, -6.86, 40.28], [-2.38, -8.84, 40.14], [-10.21, -6.92, 40.18], [-7.58, -8.79, 40.15], [-4.32, -8.9, 40.17], [-1.71, -6.9, 40.17], [-9.51, -8.7, 40.24], [-7.05, -6.88, 40.16], [-10.22, -3.97, 38.64], [-7.66, -5.94, 38.64], [-4.95, -3.99, 38.64], [-2.32, -5.89, 38.64], [-9.6, -6.0, 38.64], [-6.99, -3.99, 38.64], [-4.24, -5.77, 38.64], [-1.79, -3.97, 38.64], [-4.94, -6.89, 37.08], [-2.38, -8.86, 37.08], [-10.23, -6.92, 37.08], [-7.59, -8.82, 37.08], [-4.32, -8.93, 37.08], [-1.71, -6.92, 37.08], [-9.52, -8.69, 37.08], [-7.07, -6.9, 37.08], [-10.22, -3.97, 35.52], [-7.66, -5.94, 35.52], [-4.95, -3.99, 35.52], [-2.32, -5.89, 35.51], [-9.6, -6.0, 35.51], [-6.99, -3.99, 35.52], [-4.24, -5.77, 35.52], [-1.79, -3.97, 35.52], [-4.94, -6.89, 33.95], [-2.38, -8.86, 33.95], [-10.23, -6.92, 33.95], [-7.59, -8.82, 33.95], [-4.32, -8.93, 33.95], [-1.71, -6.92, 33.95], [-9.52, -8.69, 33.95], [-7.07, -6.9, 33.95], [-10.22, -3.97, 32.39], [-7.66, -5.94, 32.39], [-4.95, -3.99, 32.39], [-2.32, -5.89, 32.39], [-9.6, -6.0, 32.39], [-6.99, -3.99, 32.39], [-4.24, -5.77, 32.39], [-1.79, -3.97, 32.39], [-4.93, -6.88, 30.78], [-2.36, -8.84, 30.83], [-10.22, -6.92, 30.84], [-7.6, -8.79, 30.83], [-4.31, -8.9, 30.85], [-1.72, -6.91, 30.81], [-9.52, -8.7, 30.79], [-7.05, -6.89, 30.82], [-10.17, -3.97, 29.12], [-7.65, -5.91, 29.3], [-4.94, -3.96, 29.36], [-2.32, -5.84, 29.29], [-9.58, -5.99, 29.34], [-6.99, -3.95, 29.29], [-4.25, -5.74, 29.19], [-1.75, -3.94, 29.31], [-4.85, -6.83, 27.47], [-2.35, -8.8, 27.67], [-10.21, -6.79, 27.71], [-7.61, -8.71, 27.67], [-4.29, -8.86, 27.77], [-1.7, -6.85, 27.64], [-9.51, -8.55, 27.58], [-7.01, -6.84, 27.64], [-10.16, -3.71, 25.93], [-7.74, -5.68, 26.37], [-5.01, -4.04, 26.61], [-2.31, -5.61, 26.33], [-9.54, -5.46, 26.55], [-6.88, -3.91, 26.37], [-4.11, -5.46, 26.12], [-1.73, -3.82, 26.35]], "relaxed_positions_A": [[-2.74, -3.17, 7.51], [-4.29, -1.87, 6.9], [-2.96, -0.6, 8.14], [-6.49, -4.33, 8.44], [-5.19, -2.46, 8.84], [-1.25, -0.74, 9.55], [-2.65, -4.79, 10.14], [-3.97, -3.05, 10.69], [-2.64, -1.28, 11.3], [-6.63, -5.38, 11.89], [-5.28, -3.62, 12.48], [-1.32, -1.84, 13.1], [-5.28, -0.1, 13.66], [-3.92, -4.19, 14.25], [-2.64, -2.43, 14.84], [-3.96, -0.68, 15.39], [-5.28, -4.76, 16.01], [-1.35, -3.0, 16.6], [-5.28, -1.24, 17.19], [-3.96, -5.31, 17.81], [-2.64, -3.57, 18.37], [-3.92, -1.81, 18.96], [-2.64, -0.02, 19.53], [-6.66, -4.21, 20.17], [-5.53, -2.31, 20.39], [-1.26, -0.6, 21.21], [-2.6, -4.73, 22.13], [-3.8, -3.0, 23.08], [-2.63, -1.05, 22.94], [-6.64, -5.47, 23.81], [-7.03, -3.35, 24.62], [-1.19, -1.29, 24.64], [-0.1, -9.02, 7.51], [-1.65, -7.72, 6.9], [-0.33, -6.45, 8.14], [-3.85, -10.18, 8.44], [-2.55, -8.32, 8.84], [-9.17, -6.59, 9.55], [-0.01, -10.64, 10.14], [-1.33, -8.9, 10.69], [-0.0, -7.13, 11.3], [-3.99, -11.23, 11.89], [-2.64, -9.47, 12.48], [-9.24, -7.69, 13.1], [-2.64, -5.95, 13.66], [-1.28, -10.04, 14.25], [0.0, -8.28, 14.84], [-1.32, -6.54, 15.39], [-2.64, -10.61, 16.01], [-9.27, -8.85, 16.6], [-2.64, -7.09, 17.19], [-1.32, -11.17, 17.81], [0.0, -9.42, 18.37], [-1.28, -7.66, 18.96], [-0.01, -5.9, 19.54], [-3.91, -9.95, 20.04], [-2.6, -8.19, 20.78], [-9.3, -6.41, 21.32], [-0.03, -10.46, 21.83], [-1.31, -8.75, 22.61], [-10.47, -7.06, 23.12], [-3.83, -11.0, 23.32], [-2.54, -9.5, 24.41], [-9.0, -7.69, 24.68], [-8.01, -3.17, 7.51], [-9.57, -1.87, 6.9], [-8.24, -0.6, 8.14], [-1.21, -4.33, 8.44], [-10.47, -2.46, 8.84], [-6.53, -0.74, 9.55], [-7.92, -4.79, 10.14], [-9.25, -3.05, 10.69], [-7.92, -1.28, 11.3], [-1.35, -5.38, 11.89], [0.0, -3.62, 12.48], [-6.6, -1.84, 13.1], [0.0, -0.1, 13.66], [-9.2, -4.19, 14.25], [-7.92, -2.43, 14.84], [-9.24, -0.68, 15.39], [0.0, -4.76, 16.01], [-6.63, -3.0, 16.6], [0.0, -1.24, 17.19], [-9.24, -5.31, 17.81], [-7.92, -3.57, 18.37], [-9.2, -1.81, 18.96], [-7.94, -0.01, 19.53], [-1.42, -4.23, 20.18], [-0.28, -2.36, 20.3], [-6.69, -0.63, 21.29], [-7.91, -4.75, 22.02], [-8.95, -3.07, 23.37], [-7.99, -1.01, 23.14], [-1.31, -5.47, 23.95], [-2.25, -3.33, 24.68], [-6.42, -1.17, 24.7], [-5.37, -9.02, 7.51], [-6.93, -7.72, 6.9], [-5.6, -6.45, 8.14], [-9.12, -10.18, 8.44], [-7.83, -8.32, 8.84], [-3.89, -6.59, 9.55], [-5.29, -10.64, 10.14], [-6.61, -8.9, 10.69], [-5.28, -7.13, 11.3], [-9.27, -11.23, 11.89], [-7.92, -9.47, 12.48], [-3.96, -7.69, 13.1], [-7.92, -5.95, 13.66], [-6.56, -10.04, 14.25], [-5.28, -8.28, 14.84], [-6.6, -6.54, 15.39], [-7.92, -10.61, 16.01], [-3.99, -8.85, 16.6], [-7.92, -7.09, 17.19], [-6.6, -11.17, 17.81], [-5.28, -9.42, 18.37], [-6.56, -7.66, 18.96], [-5.26, -5.92, 19.58], [-9.22, -9.95, 20.08], [-7.94, -8.16, 20.74], [-3.96, -6.43, 21.37], [-5.33, -10.55, 21.71], [-6.54, -8.78, 22.42], [-5.24, -7.09, 23.11], [-9.12, -10.86, 23.55], [-7.54, -9.38, 24.35], [-4.19, -8.05, 24.86], [-4.9, -1.0, 43.52], [-2.45, -2.75, 42.95], [-10.32, -1.28, 43.05], [-7.67, -2.69, 43.01], [-4.24, -2.86, 43.19], [-1.59, -1.15, 43.13], [-9.43, -2.81, 43.39], [-6.84, -1.09, 43.13], [-10.17, -9.84, 41.92], [-7.59, -0.05, 41.77], [-4.93, -9.78, 41.82], [-2.31, -11.71, 41.78], [-9.54, -0.16, 41.78], [-6.97, -9.83, 41.77], [-4.22, -11.57, 41.91], [-1.75, -9.84, 41.74], [-4.94, -1.03, 40.3], [-2.38, -3.01, 40.16], [-10.22, -1.08, 40.19], [-7.59, -2.95, 40.16], [-4.33, -3.07, 40.19], [-1.72, -1.07, 40.19], [-9.52, -2.87, 40.26], [-7.06, -1.05, 40.18], [-10.23, -9.84, 38.66], [-7.67, -0.1, 38.66], [-4.96, -9.86, 38.66], [-2.32, -0.06, 38.66], [-9.61, -0.17, 38.66], [-7.0, -9.86, 38.66], [-4.25, -11.64, 38.66], [-1.8, -9.84, 38.66], [-4.95, -1.06, 37.1], [-2.39, -3.03, 37.1], [-10.24, -1.08, 37.1], [-7.6, -2.98, 37.09], [-4.33, -3.09, 37.09], [-1.72, -1.08, 37.09], [-9.53, -2.86, 37.1], [-7.08, -1.06, 37.1], [-10.23, -9.84, 35.53], [-7.67, -0.1, 35.53], [-4.96, -9.86, 35.53], [-2.32, -0.06, 35.53], [-9.61, -0.17, 35.53], [-7.0, -9.86, 35.53], [-4.25, -11.64, 35.53], [-1.8, -9.84, 35.53], [-4.95, -1.06, 33.97], [-2.39, -3.03, 33.97], [-10.24, -1.08, 33.97], [-7.6, -2.98, 33.97], [-4.33, -3.09, 33.97], [-1.72, -1.08, 33.97], [-9.53, -2.86, 33.97], [-7.08, -1.06, 33.97], [-10.23, -9.84, 32.41], [-7.67, -0.1, 32.41], [-4.96, -9.86, 32.41], [-2.32, -0.06, 32.41], [-9.61, -0.17, 32.41], [-7.0, -9.86, 32.41], [-4.25, -11.64, 32.41], [-1.8, -9.84, 32.41], [-4.94, -1.04, 30.83], [-2.37, -3.01, 30.88], [-10.25, -1.09, 30.88], [-7.62, -2.96, 30.87], [-4.31, -3.08, 30.89], [-1.73, -1.07, 30.87], [-9.55, -2.89, 30.8], [-7.06, -1.06, 30.88], [-10.15, -9.81, 29.14], [-7.68, -0.05, 29.38], [-4.94, -9.81, 29.31], [-2.32, -11.68, 29.35], [-9.6, -0.13, 29.44], [-7.02, -9.79, 29.24], [-4.24, -11.57, 29.33], [-1.75, -9.78, 29.24], [-4.91, -0.93, 27.66], [-2.34, -2.87, 27.86], [-10.21, -0.93, 27.82], [-7.61, -2.81, 27.81], [-4.28, -2.93, 27.86], [-1.68, -0.99, 27.83], [-9.5, -2.65, 27.59], [-7.02, -0.97, 27.86], [-10.16, -9.72, 25.94], [-7.69, -11.63, 26.46], [-4.98, -9.85, 26.32], [-2.31, -11.64, 26.38], [-9.49, -11.42, 26.64], [-6.92, -9.84, 26.09], [-4.12, -11.44, 26.3], [-1.73, -9.82, 26.07], [-4.9, -6.85, 43.52], [-2.45, -8.6, 42.95], [-10.32, -7.13, 43.05], [-7.67, -8.55, 43.01], [-4.24, -8.71, 43.19], [-1.59, -7.0, 43.13], [-9.43, -8.66, 43.39], [-6.84, -6.94, 43.13], [-10.17, -3.99, 41.92], [-7.59, -5.9, 41.77], [-4.93, -3.93, 41.82], [-2.31, -5.86, 41.78], [-9.54, -6.01, 41.78], [-6.97, -3.98, 41.77], [-4.22, -5.72, 41.91], [-1.75, -3.98, 41.74], [-4.94, -6.88, 40.3], [-2.38, -8.86, 40.16], [-10.22, -6.94, 40.19], [-7.59, -8.81, 40.16], [-4.33, -8.92, 40.19], [-1.72, -6.92, 40.19], [-9.52, -8.72, 40.26], [-7.06, -6.9, 40.18], [-10.23, -3.98, 38.66], [-7.67, -5.95, 38.66], [-4.96, -4.01, 38.66], [-2.32, -5.91, 38.66], [-9.61, -6.02, 38.66], [-7.0, -4.01, 38.66], [-4.25, -5.78, 38.66], [-1.8, -3.99, 38.66], [-4.95, -6.91, 37.1], [-2.39, -8.88, 37.1], [-10.24, -6.93, 37.1], [-7.6, -8.83, 37.09], [-4.33, -8.94, 37.09], [-1.72, -6.94, 37.09], [-9.53, -8.71, 37.1], [-7.08, -6.92, 37.1], [-10.23, -3.98, 35.53], [-7.67, -5.95, 35.53], [-4.96, -4.01, 35.53], [-2.32, -5.91, 35.53], [-9.61, -6.02, 35.53], [-7.0, -4.01, 35.53], [-4.25, -5.78, 35.53], [-1.8, -3.99, 35.53], [-4.95, -6.91, 33.97], [-2.39, -8.88, 33.97], [-10.24, -6.93, 33.97], [-7.6, -8.83, 33.97], [-4.33, -8.94, 33.97], [-1.72, -6.94, 33.97], [-9.53, -8.71, 33.97], [-7.08, -6.92, 33.97], [-10.23, -3.98, 32.41], [-7.67, -5.95, 32.41], [-4.96, -4.01, 32.41], [-2.32, -5.91, 32.41], [-9.61, -6.02, 32.41], [-7.0, -4.01, 32.41], [-4.25, -5.78, 32.41], [-1.8, -3.99, 32.41], [-4.92, -6.89, 30.79], [-2.37, -8.86, 30.84], [-10.24, -6.94, 30.85], [-7.61, -8.81, 30.84], [-4.32, -8.91, 30.87], [-1.74, -6.92, 30.83], [-9.54, -8.72, 30.81], [-7.05, -6.9, 30.84], [-10.16, -3.97, 29.11], [-7.66, -5.92, 29.31], [-4.95, -3.97, 29.37], [-2.33, -5.85, 29.29], [-9.59, -6.0, 29.36], [-7.0, -3.96, 29.3], [-4.27, -5.75, 29.2], [-1.75, -3.96, 29.32], [-4.85, -6.84, 27.46], [-2.36, -8.81, 27.68], [-10.22, -6.78, 27.72], [-7.62, -8.71, 27.67], [-4.3, -8.87, 27.78], [-1.71, -6.85, 27.66], [-9.53, -8.54, 27.59], [-7.0, -6.84, 27.65], [-10.16, -3.7, 25.94], [-7.76, -5.68, 26.38], [-5.02, -4.02, 26.6], [-2.31, -5.61, 26.33], [-9.55, -5.44, 26.6], [-6.89, -3.91, 26.37], [-4.12, -5.44, 26.13], [-1.73, -3.82, 26.36]], "largest_force_eV_per_A": 0.065}, "notes_on_the_results": {"warnings": ["In the slab of ScAl₃N₄, the elements' potentials have shifted from the bulk's by amounts that differ by 0.44 eV, and their mean places its edges.", "The joined cell has rearranged, moving an atom of Al in CuAlS₂ by 2.3 Å, and another search could end elsewhere."]}, "run_times": ["structure search with the learned potential PET-MAD and D3 (320 atoms): 1,350 s on 16 vCPUs (AMD EPYC).", "r²SCAN+rVV10 potentials and edges of a bulk crystal in our DFT code, 2 runs (8 atoms): 4 to 6 s each on 16 vCPUs (AMD EPYC).", "HSE06 band edges of a bulk crystal in our DFT code, 2 runs (8 atoms): 8 to 15 s each on 16 vCPUs (AMD EPYC).", "r²SCAN+rVV10 relaxation of a slab in our DFT code, 5 runs (128 to 320 atoms): 105 to 2,124 s each on 16 vCPUs (Intel Xeon).", "r²SCAN+rVV10 single point of a slab in our DFT code, 5 runs (128 to 320 atoms): 45 to 842 s each on 16 vCPUs (AMD EPYC, Intel Xeon)."]}